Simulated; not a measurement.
{"formula": "La3Pt2Sn3", "space_group": "Cmcm", "property": "Bader charges", "method": {"name": "r²SCAN, with Bader's analysis of the density", "program": "our DFT code", "known_error": "In our tests on over 100 crystals, our DFT code's and VASP's mean charges of an element differed by 0.01 e in the median, and by about 0.3 e at most, in perchlorates, where our DFT code's match a calculation with all the electrons."}, "notes": ["Sites are numbered by element in the order of the structure's list, and are given only where an element's atoms differ by 0.05 e or more.", "A Bader charge is not an oxidation state: in a salt it's usually smaller, and in an alloy it also counts how the atoms share the space.", "Our own script averages the atoms' charges, and gives any maximum of the density on a bond between two like atoms of a non-metal or metalloid to those atoms.", "Electrons between the atoms, as in an electride, count as an atom's unless the density has a maximum there.", "The values leave out spin–orbit coupling."], "values": {"mean_charges_e": {"La": 1.49, "Pt": -1.55, "Sn": -0.46}, "charges_of_unlike_sites_e": {"Sn1": -0.98, "Sn2": -0.21}, "mean_basin_volumes_Å3": {"La": 23.5, "Pt": 28.3, "Sn": 27.7}}, "structure": {"cell": {"a": 4.697, "b": 11.313, "c": 15.823}, "sites": [["La", "4c", 0, 0.134, 0.25], ["La", "8f", 0, 0.4117, 0.1088], ["Pt", "8f", 0, 0.3073, 0.6068], ["Sn", "4c", 0, 0.8358, 0.25], ["Sn", "8f", 0, 0.1283, 0.0338]], "relaxed_in": "r²SCAN", "starting_structure": "a guess, made by putting other elements into a known structure and scaling its cell"}, "ground_state": {"method": "r²SCAN", "program": "our DFT code", "energy_above_hull_meV_per_atom": 13, "magnetic_order": "none"}, "run_times": {"this_property": ["Our DFT code, r²SCAN single point with Bader charges (16 atoms, 288 k-points): 38 s on 16 vCPUs (Intel Xeon)."]}}